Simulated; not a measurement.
{"material": "R3m InGaZnO₄(11-20) on P-3m1 GeSb₄Te₇(0001)", "family": "junctions of semiconductors and insulators", "design": {"substrate": "GeSb4Te7", "film": "InGaZnO4", "fit": 1}, "method": "Our DFT code. r²SCAN+rVV10 with PAW at 480 eV and a dipole correction, on two stoichiometric slabs that meet at one interface, in vacuum. A metal's slab is about 12 Å thick, and another's about 18 to 22 Å, or less in the densest crystals. The learned potential PET-MAD, with D3, thins the strained film, relaxes each slab's far face, and searches the placings of a few stored endings. It moves a magnetic metal, and some other magnets, only as a whole, and those thin as a usual metal does. For up to three pairs of endings, DFT then relaxes up to 6 Å on each side of the interface, with the rest of the film rigid, and the same atoms of each slab alone. The values are those of the pair with the highest work of separation less the cost of its two cuts, which is the potential's less what the bare slabs gain in DFT. Band edges are the unstrained bulk crystals' in HSE06, plus spin–orbit shifts from r²SCAN in VASP where an element is as heavy as Cu (in a magnet, only with Se, Br, Te or I). They are lined up by the atoms' potentials in each slab's middle, and followed to the interface along any field there. Where a metal's carriers enter r²SCAN's own bands, they are read just behind the relaxed atoms. The crystals were relaxed once beforehand in VASP's r²SCAN+rVV10, and PET-MAD ranked their faces.", "check_against_measurements": {"summary": "The valence offsets were compared with published measurements on 103 pairs, whatever face was measured, and the conduction offsets on 40, many of them derived from measured gaps. They were 0.91 and 0.93 eV off (root mean square). Half of the valence offsets were within 0.38 eV, but 19 missed by over 1 eV, and the worst by 3.9 eV. Sorted afterwards, those with a face that is said to be made neutral by a partly filled plane, or with a warning of a field, did no better than predicting no change, and those with a gap of over 6 eV were about 1.2 eV off. The work and the dipole are unchecked. About a fifth of the library was added after this comparison: most of its magnets, ordered alloys and semimetals, every crystal of over 24 atoms, and those with Pr, Nd or a noble gas.", "properties": {"valence offset": {"bar": "missed, with a mean error in a change of 0.92 eV, against a bar of 0.35 and 1.76 for predicting no change", "least_change_taken_as_resolved": "0.95 eV"}, "conduction offset": {"bar": "missed, with a mean error in a change of 0.70 eV, against a bar of 0.35 and 1.42 for predicting no change", "least_change_taken_as_resolved": "0.95 eV"}}}, "known_limit": "Our DFT code often warns that a k-mesh, which is shifted off Γ, lacks the crystal's symmetry. For 107 bulk crystals with that warning, the HSE06 gaps were within 0.1 eV of VASP's. Its effect on the slabs is untested.", "no_result": "The band edges of bulk GeSb₄Te₇ couldn't be calculated, so no DFT was run on the interface. The electrons did not reach self-consistency.", "run_times": ["r²SCAN+rVV10 potentials and edges of a bulk crystal in our DFT code, 2 runs (7 to 12 atoms): 7 to 17 s each on 16 vCPUs (AMD EPYC).", "HSE06 band edges of a bulk crystal in our DFT code, 2 runs (7 to 12 atoms): 10 to 36 s each on 16 vCPUs (AMD EPYC).", "structure search with the learned potential PET-MAD and D3 (226 atoms): 748 s on 16 vCPUs (AMD EPYC)."]}